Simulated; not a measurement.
{"formula": "LaNi4Ga", "space_group": "Cmmm", "property": "plasma frequency and Fermi velocity", "method": {"name": "r²SCAN", "program": "The DFT code and BoltzTraP2 26.3.1", "known_error": "In our tests on 28 metals, its plasma frequencies missed the measured ones by 13% in the median and were mostly too high, most of all in the magnets Fe and FeSn, at 1.7 and 2.6 times the measured."}, "notes": ["BoltzTraP2 interpolated the bands from 2670 irreducible k-points. The sums over the Fermi surface are at 300 K, without spin–orbit coupling. The plasma frequency is Drude's, unscreened. All electrons are taken to have one mean free path λ, which isn't calculated. Correlations that make electrons heavier are left out."], "caution": "The crystal's structure or ground state is in some doubt; see the notes after the results.", "values": {"plasma_frequency_eV": 3.25, "rms_fermi_velocity_1e5_m_per_s": 4.0, "resistivity_times_mean_free_path_1e-16_ohm_m2": 20.1, "lowest_plasma_frequency_eV": 2.94, "highest_plasma_frequency_eV": 3.57, "resistivity_times_mean_free_path_along_best_axis_1e-16_ohm_m2": 17.7, "resistivity_times_mean_free_path_along_worst_axis_1e-16_ohm_m2": 22.3}, "structure": {"cell": {"a": 5.12, "b": 8.486, "c": 4.022}, "sites": [["La", "2a", 0, 0, 0], ["Ni", "4f", 0.25, 0.25, 0.5], ["Ni", "4i", 0, 0.3296, 0], ["Ga", "2c", 0.5, 0, 0.5]], "relaxed_in": "r²SCAN", "starting_structure": "a guess, made by putting other elements into another crystal's structure, and relaxing or resizing it with learned potentials"}, "ground_state": {"method": "r²SCAN", "program": "dft", "energy_above_hull_meV_per_atom": 0, "magnetic_order": "none"}, "notes_on_the_results": {"notes": ["The plasma frequency is 3.57 eV along b, 3.20 along c and 2.94 along a, with a root mean square of 3.25. On their own k-mesh, these sums have 0.37 states per eV and atom at the Fermi level.", "The resistivity times λ is 17.7 × 10⁻¹⁶ Ω m² along b, 21.0 along c and 22.3 along a, with a harmonic mean of 20.1.", "The remaining notes are on the crystal's structure and ground state.", "Learned potentials relaxed some other structures of this formula and put them higher, and DFT didn't calculate them, so one may still be lower."]}, "run_times": {"this_property": ["r²SCAN single point with band energies, 4 runs (6 atoms, 512 k-points): from 15 s (bands at 150 k-points) to 29 s (bands at 320 k-points) on 4 vCPUs (AMD EPYC), summing to 93 s.", "r²SCAN single point with band energies, 4 runs (6 atoms, 512 k-points): from 8 s (bands at 381 k-points) to 14 s (bands at 1,335 k-points) on 16 vCPUs (AMD EPYC), summing to 49 s.", "BoltzTraP2, band interpolation and Boltzmann transport, 4 runs (6 atoms, 6 bands): from 4 s (150 irreducible k-points) to 46 s (2,670 irreducible k-points) on 4 vCPUs, summing to 64 s.", "Together these used 24 vCPU-minutes."]}}